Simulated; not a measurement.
{"formula": "TaNiPt4", "space_group": "Cmmm", "property": "plasma frequency and Fermi velocity", "method": {"name": "r²SCAN", "program": "The DFT code and BoltzTraP2 26.3.1", "known_error": "In our tests on 28 metals, its plasma frequencies missed the measured ones by 13% in the median and were mostly too high, most of all in the magnets Fe and FeSn, at 1.7 and 2.6 times the measured."}, "notes": ["BoltzTraP2 interpolated the bands from 2508 irreducible k-points. The sums over the Fermi surface are at 300 K, without spin–orbit coupling. The plasma frequency is Drude's, unscreened. All electrons are taken to have one mean free path λ, which isn't calculated. Correlations that make electrons heavier are left out."], "structure": {"cell": {"a": 3.883, "b": 11.737, "c": 3.901}, "sites": [["Ta", "2a", 0, 0, 0], ["Ni", "2c", 0.5, 0, 0.5], ["Pt", "4i", 0, 0.3453, 0], ["Pt", "4j", 0, 0.1607, 0.5]], "relaxed_in": "r²SCAN", "starting_structure": "a guess, made by putting other elements into another crystal's structure, and relaxing or resizing it with learned potentials"}, "values": {"plasma_frequency_eV": 4.68, "rms_fermi_velocity_1e5_m_per_s": 4.39, "resistivity_times_mean_free_path_1e-16_ohm_m2": 11.5, "lowest_plasma_frequency_eV": 3.22, "highest_plasma_frequency_eV": 5.4, "resistivity_times_mean_free_path_along_best_axis_1e-16_ohm_m2": 8.87, "resistivity_times_mean_free_path_along_worst_axis_1e-16_ohm_m2": 20.1}, "ground_state": {"method": "r²SCAN", "program": "dft", "energy_above_hull_meV_per_atom": 0, "magnetic_order": "none"}, "notes_on_the_results": {"notes": ["The plasma frequency is 5.40 eV along c, 5.11 along a and 3.22 along b, with a root mean square of 4.68. On their own k-mesh, these sums have 0.64 states per eV and atom at the Fermi level.", "The resistivity times λ is 8.87 × 10⁻¹⁶ Ω m² along c, 10.2 along a and 20.1 along b, with a harmonic mean of 11.5."]}, "run_times": {"this_property": ["r²SCAN single point with band energies, 4 runs (6 atoms, 480 k-points): from 14 s (bands at 149 k-points) to 29 s (bands at 320 k-points) on 4 vCPUs (AMD EPYC), summing to 92 s.", "r²SCAN single point with band energies, 4 runs (6 atoms, 480 k-points): from 10 s (bands at 375 k-points) to 17 s (bands at 1,254 k-points) on 16 vCPUs (AMD EPYC), summing to 53 s.", "BoltzTraP2, band interpolation and Boltzmann transport, 4 runs (6 atoms, 5 bands): from 7 s (149 irreducible k-points) to 39 s (2,508 irreducible k-points) on 4 vCPUs (AMD EPYC), summing to 62 s.", "Together these used 24 vCPU-minutes."]}}